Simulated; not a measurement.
{"series": "Diffusion of the host's own atoms along interfaces of Mo (bcc)", "what_changes": "the liner or cap", "about": "These values are gathered from the members' own records, and the series may have further members that aren't given here. A pair of members is compared in the methods that have both. The methods disagree on it if two put it in opposite orders, each by more than any stated margin, and it's otherwise too close to tell if one is within that margin. Signs are counted likewise. A percentage is null where the mean size is within the margin. Agreement between methods doesn't show that they're right.", "quantities": [{"quantity": "activation energy in the easiest direction, in eV", "methods_and_checks": [{"for": ["coincidence interface of Mo(001) with TiN(001)", "coincidence interface of Mo(110) with N-terminated TiN(111)", "coincidence interface of Mo(110) with N-terminated WC-type TaN(0001)", "coincidence interface of Mo(110) with N-terminated wurtzite AlN(000-1)", "coincidence interface of Mo(110) with Ru(0001)", "coincidence interface of Mo(110) with Si-terminated 3C-SiC(111)", "coincidence interface of Mo(110) with Ta-terminated WC-type TaN(0001)", "coincidence interface of Mo(110) with Ti-terminated TiN(111)", "coincidence interface of Mo(110) with TiN(001)", "coincidence interface of Mo(110) with bcc Ta(110)"], "about": "r²SCAN forms and saddles in the DFT code, from a learned potential's search, with the other methods as single points on those structures, scaled to their own lattices. They're at 0 K, with one defect in a small periodic cell. Each activation energy counts from the lowest state in its own cell, so an interface that binds the mover can have a higher one than the crystal and still carry more. H, B, C, N and O were made to travel only as interstitials. Guests weren't tried inside the liner or cap. This sort missed its lab check, of activation energies along wires' interfaces. Differences between liners or caps were off by 0.39 eV, or 128% of their measured size. Real liners and caps are often amorphous, and ours are crystals."}, {"for": ["coincidence interface of Mo(110) with hcp Co(0001)"], "about": "Each activation energy counts from the lowest state in its own cell, so an interface that binds the mover can have a higher one than the crystal and still carry more. H, B, C, N and O were made to travel only as interstitials. Guests weren't tried inside the liner or cap. This sort missed its lab check, of activation energies along wires' interfaces. Differences between liners or caps were off by 0.39 eV, or 128% of their measured size. Real liners and caps are often amorphous, and ours are crystals."}, {"for": ["coincidence interface of Mo(110) with two sheets of graphene", "metastable form of the coincidence interface of Mo(110) with two sheets of graphene"], "about": "r²SCAN+rVV10 forms and saddles in the DFT code, from a learned potential's search, with the other methods as single points on those structures, scaled to their own lattices. They're at 0 K, with one defect in a small periodic cell. Each activation energy counts from the lowest state in its own cell, so an interface that binds the mover can have a higher one than the crystal and still carry more. H, B, C, N and O were made to travel only as interstitials. Guests weren't tried inside the liner or cap. This sort missed its lab check, of activation energies along wires' interfaces. Differences between liners or caps were off by 0.39 eV, or 128% of their measured size. Real liners and caps are often amorphous, and ours are crystals."}], "members": [{"member": "coincidence interface of Mo(001) with TiN(001)", "r²SCAN": 2.13, "PBEsol": 2.17, "RPBE": 1.94}, {"member": "coincidence interface of Mo(110) with N-terminated TiN(111)", "r²SCAN": 3.43, "PBEsol": 3.95, "RPBE": 3.18}, {"member": "coincidence interface of Mo(110) with N-terminated WC-type TaN(0001)", "r²SCAN": 3.42, "PBEsol": 3.65, "RPBE": 3.05}, {"member": "coincidence interface of Mo(110) with N-terminated wurtzite AlN(000-1)", "note": "For the Mo vacancy, at the interface: in this narrow cell it can travel through its periodic image, by a closed row of displaced atoms or by leaving a part of itself behind, which is no lone defect's route. Such forms, and the hops whose proposed paths do so, were set aside. ", "r²SCAN": 2.04, "PBEsol": 2.19, "RPBE": 1.78}, {"member": "coincidence interface of Mo(110) with Ru(0001)", "note": "For the Mo interstitial, at the interface: the host can rebuild around it into a structure that is 0.29 eV lower in r²SCAN, at the relaxations' settings. That was set aside, so its forms here are only metastable, and a route through rebuilt ones might have a lower top.", "r²SCAN": 3.31, "PBEsol": 3.18, "RPBE": 2.94}, {"member": "coincidence interface of Mo(110) with Si-terminated 3C-SiC(111)", "r²SCAN": 2.4, "PBEsol": 2.51, "RPBE": 2.28}, {"member": "coincidence interface of Mo(110) with Ta-terminated WC-type TaN(0001)", "note": "For the Mo interstitial, at the interface: the host can rebuild around it into a structure that is 2.12 eV lower in r²SCAN, at the relaxations' settings. That was set aside, so its forms here are only metastable, and a route through rebuilt ones might have a lower top.", "r²SCAN": 4.01, "PBEsol": 3.86, "RPBE": 3.61}, {"member": "coincidence interface of Mo(110) with Ti-terminated TiN(111)", "r²SCAN": 3.84, "PBEsol": 3.78, "RPBE": 3.49}, {"member": "coincidence interface of Mo(110) with TiN(001)", "r²SCAN": 2.47, "PBEsol": 2.2, "RPBE": 2.18}, {"member": "coincidence interface of Mo(110) with bcc Ta(110)", "note": "For the Mo vacancy, at the interface: the host can rebuild around it into a structure that is 0.36 eV lower in r²SCAN, at the relaxations' settings. That was set aside, so its forms here are only metastable, and a route through rebuilt ones might have a lower top. For the Mo interstitial, at the interface: the host can rebuild around it into a structure that is 8.21 eV lower in r²SCAN, at the relaxations' settings. That was set aside, so its forms here are only metastable, and a route through rebuilt ones might have a lower top. For the Mo interstitial, at the interface: it probably lies lower just beyond the searched zone, so it may not stay at the interface. One added Mo atom has entered the first layer of Ta, so this interface isn't quite sharp, and further mixing wasn't tried.", "r²SCAN": 4.75, "PBEsol": 4.6, "RPBE": 4.28}, {"member": "coincidence interface of Mo(110) with hcp Co(0001)"}, {"member": "coincidence interface of Mo(110) with two sheets of graphene", "note": "For the Mo vacancy, at the interface: in RPBE+D4, the program warns that its dispersion energy in the cell without the defect may not compare with other structures'. For the Mo vacancy, at the interface: in RPBE+D4, the program warns that its dispersion energy at its lowest form may not compare with other structures'. For the Mo vacancy, at the interface: in RPBE+D4, the point that the search took for its top along [-111] lies under its lowest form or another point of that route, so no barrier is given, nor any value that this route might decide. For the Mo vacancy, at the interface: in RPBE+D4, the program warns that its dispersion energy at its highest point along [-111] may not compare with other structures'. For the Mo interstitial, at the interface: in RPBE+D4, the program warns that its dispersion energy in the cell without the defect may not compare with other structures'. For the Mo interstitial, at the interface: in RPBE+D4, the program warns that its dispersion energy at its lowest form may not compare with other structures'.", "r²SCAN+rVV10": 2.44, "rev-vdW-DF2": 2.28}, {"member": "metastable form of the coincidence interface of Mo(110) with two sheets of graphene", "note": "For the Mo vacancy, at the interface: in RPBE+D4, the program warns that its dispersion energy in the cell without the defect may not compare with other structures'. For the Mo vacancy, at the interface: in RPBE+D4, the program warns that its dispersion energy at its lowest form may not compare with other structures'. For the Mo vacancy, at the interface: in RPBE+D4, the program warns that its dispersion energy at its highest point along [-111] may not compare with other structures'. For the Mo interstitial, at the interface: in RPBE+D4, the program warns that its dispersion energy in the cell without the defect may not compare with other structures'. For the Mo interstitial, at the interface: in RPBE+D4, the program warns that its dispersion energy at its lowest form may not compare with other structures'. ", "r²SCAN+rVV10": 2.32, "rev-vdW-DF2": 2.16, "RPBE+D4": 2.52}]}, {"quantity": "activation energy in the easiest direction less the perfect crystal's, in eV", "methods_and_checks": [{"for": ["coincidence interface of Mo(001) with TiN(001)", "coincidence interface of Mo(110) with N-terminated TiN(111)", "coincidence interface of Mo(110) with N-terminated WC-type TaN(0001)", "coincidence interface of Mo(110) with N-terminated wurtzite AlN(000-1)", "coincidence interface of Mo(110) with Ru(0001)", "coincidence interface of Mo(110) with Si-terminated 3C-SiC(111)", "coincidence interface of Mo(110) with Ta-terminated WC-type TaN(0001)", "coincidence interface of Mo(110) with Ti-terminated TiN(111)", "coincidence interface of Mo(110) with TiN(001)", "coincidence interface of Mo(110) with bcc Ta(110)"], "about": "r²SCAN forms and saddles in the DFT code, from a learned potential's search, with the other methods as single points on those structures, scaled to their own lattices. They're at 0 K, with one defect in a small periodic cell. Each activation energy counts from the lowest state in its own cell, so an interface that binds the mover can have a higher one than the crystal and still carry more. H, B, C, N and O were made to travel only as interstitials. Guests weren't tried inside the liner or cap. This sort missed its lab check, of activation energies along wires' interfaces. Differences between liners or caps were off by 0.39 eV, or 128% of their measured size. Real liners and caps are often amorphous, and ours are crystals."}, {"for": ["coincidence interface of Mo(110) with hcp Co(0001)"], "about": "Each activation energy counts from the lowest state in its own cell, so an interface that binds the mover can have a higher one than the crystal and still carry more. H, B, C, N and O were made to travel only as interstitials. Guests weren't tried inside the liner or cap. This sort missed its lab check, of activation energies along wires' interfaces. Differences between liners or caps were off by 0.39 eV, or 128% of their measured size. Real liners and caps are often amorphous, and ours are crystals."}, {"for": ["coincidence interface of Mo(110) with two sheets of graphene", "metastable form of the coincidence interface of Mo(110) with two sheets of graphene"], "about": "r²SCAN+rVV10 forms and saddles in the DFT code, from a learned potential's search, with the other methods as single points on those structures, scaled to their own lattices. They're at 0 K, with one defect in a small periodic cell. Each activation energy counts from the lowest state in its own cell, so an interface that binds the mover can have a higher one than the crystal and still carry more. H, B, C, N and O were made to travel only as interstitials. Guests weren't tried inside the liner or cap. This sort missed its lab check, of activation energies along wires' interfaces. Differences between liners or caps were off by 0.39 eV, or 128% of their measured size. Real liners and caps are often amorphous, and ours are crystals."}], "members": [{"member": "coincidence interface of Mo(001) with TiN(001)", "r²SCAN": -2.28, "PBEsol": -2.05, "RPBE": -2.01}, {"member": "coincidence interface of Mo(110) with N-terminated TiN(111)", "r²SCAN": -0.99, "PBEsol": -0.28, "RPBE": -0.77}, {"member": "coincidence interface of Mo(110) with N-terminated WC-type TaN(0001)", "r²SCAN": -1.0, "PBEsol": -0.58, "RPBE": -0.9}, {"member": "coincidence interface of Mo(110) with N-terminated wurtzite AlN(000-1)", "note": "For the Mo vacancy, at the interface: in this narrow cell it can travel through its periodic image, by a closed row of displaced atoms or by leaving a part of itself behind, which is no lone defect's route. Such forms, and the hops whose proposed paths do so, were set aside. ", "r²SCAN": -2.38, "PBEsol": -2.04, "RPBE": -2.18}, {"member": "coincidence interface of Mo(110) with Ru(0001)", "note": "For the Mo interstitial, at the interface: the host can rebuild around it into a structure that is 0.29 eV lower in r²SCAN, at the relaxations' settings. That was set aside, so its forms here are only metastable, and a route through rebuilt ones might have a lower top.", "r²SCAN": -1.1, "PBEsol": -1.04, "RPBE": -1.02}, {"member": "coincidence interface of Mo(110) with Si-terminated 3C-SiC(111)", "r²SCAN": -2.01, "PBEsol": -1.71, "RPBE": -1.67}, {"member": "coincidence interface of Mo(110) with Ta-terminated WC-type TaN(0001)", "note": "For the Mo interstitial, at the interface: the host can rebuild around it into a structure that is 2.12 eV lower in r²SCAN, at the relaxations' settings. That was set aside, so its forms here are only metastable, and a route through rebuilt ones might have a lower top.", "r²SCAN": -0.4, "PBEsol": -0.37, "RPBE": -0.35}, {"member": "coincidence interface of Mo(110) with Ti-terminated TiN(111)", "r²SCAN": -0.57, "PBEsol": -0.44, "RPBE": -0.47}, {"member": "coincidence interface of Mo(110) with TiN(001)", "r²SCAN": -1.95, "PBEsol": -2.03, "RPBE": -1.77}, {"member": "coincidence interface of Mo(110) with bcc Ta(110)", "note": "For the Mo vacancy, at the interface: the host can rebuild around it into a structure that is 0.36 eV lower in r²SCAN, at the relaxations' settings. That was set aside, so its forms here are only metastable, and a route through rebuilt ones might have a lower top. For the Mo interstitial, at the interface: the host can rebuild around it into a structure that is 8.21 eV lower in r²SCAN, at the relaxations' settings. That was set aside, so its forms here are only metastable, and a route through rebuilt ones might have a lower top. For the Mo interstitial, at the interface: it probably lies lower just beyond the searched zone, so it may not stay at the interface. One added Mo atom has entered the first layer of Ta, so this interface isn't quite sharp, and further mixing wasn't tried.", "r²SCAN": 0.34, "PBEsol": 0.38, "RPBE": 0.33}, {"member": "coincidence interface of Mo(110) with hcp Co(0001)"}, {"member": "coincidence interface of Mo(110) with two sheets of graphene", "note": "For the Mo vacancy, at the interface: in RPBE+D4, the program warns that its dispersion energy in the cell without the defect may not compare with other structures'. For the Mo vacancy, at the interface: in RPBE+D4, the program warns that its dispersion energy at its lowest form may not compare with other structures'. For the Mo vacancy, at the interface: in RPBE+D4, the point that the search took for its top along [-111] lies under its lowest form or another point of that route, so no barrier is given, nor any value that this route might decide. For the Mo vacancy, at the interface: in RPBE+D4, the program warns that its dispersion energy at its highest point along [-111] may not compare with other structures'. For the Mo interstitial, at the interface: in RPBE+D4, the program warns that its dispersion energy in the cell without the defect may not compare with other structures'. For the Mo interstitial, at the interface: in RPBE+D4, the program warns that its dispersion energy at its lowest form may not compare with other structures'. For the Mo vacancy, in the perfect crystal: in RPBE+D4, the program warns that its dispersion energy at its highest point in any direction may not compare with other structures'.", "r²SCAN+rVV10": -2.12, "rev-vdW-DF2": -1.77}, {"member": "metastable form of the coincidence interface of Mo(110) with two sheets of graphene", "note": "For the Mo vacancy, at the interface: in RPBE+D4, the program warns that its dispersion energy in the cell without the defect may not compare with other structures'. For the Mo vacancy, at the interface: in RPBE+D4, the program warns that its dispersion energy at its lowest form may not compare with other structures'. For the Mo vacancy, at the interface: in RPBE+D4, the program warns that its dispersion energy at its highest point along [-111] may not compare with other structures'. For the Mo interstitial, at the interface: in RPBE+D4, the program warns that its dispersion energy in the cell without the defect may not compare with other structures'. For the Mo interstitial, at the interface: in RPBE+D4, the program warns that its dispersion energy at its lowest form may not compare with other structures'. For the Mo vacancy, in the perfect crystal: in RPBE+D4, the program warns that its dispersion energy at its highest point in any direction may not compare with other structures'. ", "r²SCAN+rVV10": -2.25, "rev-vdW-DF2": -1.89, "RPBE+D4": -2.03}]}]}